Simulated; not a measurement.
{"series": "Local modes of Se_Si–H_i in silicon, by charge", "what_changes": "the charge", "about": "These values are gathered from the members' own records, and the series may have further members that aren't given here. A pair of members is compared in the methods that have both. The methods disagree on it if two put it in opposite orders, each by more than any stated margin, and it's otherwise too close to tell if one is within that margin. Signs are counted likewise. A percentage is null where the mean size is within the margin. Agreement between methods doesn't show that they're right.", "quantities": [{"quantity": "the harmonic wavenumber of the highest local vibrational mode of the defect's light atoms and their neighbours, in cm⁻¹", "methods_and_checks": ["Plane-wave PAW DFT in VASP, by finite displacements, in cells of 64 to 224 sites. Each method relaxes the defect itself, on one fixed lattice. A mode counts as local only outside the host's phonon bands, so a defect with none may still vibrate faster than one whose mode lies in a gap between them. Another method's value is for the mode that is highest in r²SCAN, though it may not be that method's own highest. It's r²SCAN's value times their ratio, which may be from a smaller cell or fewer k-points. A small v is a vacancy. For modes of H, r²SCAN passed a check against 43 measured lines, mostly stretches, in Si, Ge, III–V and II–VI compounds and oxides. Taking the anharmonic fundamental where one is given, it was 3.3% off on average and 12% at worst, and its changes between defects in one host were 15% off, with the right sign in all 61 that were over 3%. Ten of those stretches have only a harmonic value, which was 5% too high on average. With the same anharmonic shifts, HSE06 was about 4% off (mostly too high), PBEsol 6% (mostly too low) and RPBE 3%."], "members": [{"member": "0", "note": "In r²SCAN it lies 275% above the host's phonon bands. The light atom with the largest share is H (97%), which is nearest to Si at 1.52 Å. A small gap between its levels may soften it.", "r²SCAN": 1946.0, "HSE06": 1936.0, "PBEsol": 1771.0, "RPBE": 1824.0}, {"member": "+1", "note": "In r²SCAN it lies 279% above the host's phonon bands. The light atom with the largest share is H (97%), which is nearest to Si at 1.51 Å.", "r²SCAN": 1966.0, "HSE06": 1963.0, "PBEsol": 1790.0, "RPBE": 1857.0}], "agreement": {"margin": 10.0, "all methods": {"on_each_member's_sign": {"agree": 2, "disagree": 0}, "on_each_pair's_order": {"agree": 1, "disagree": 0}}, "HSE06 against r²SCAN": {"on_each_member's_sign": {"agree": 2, "disagree": 0}, "on_each_pair's_order": {"agree": 1, "disagree": 0}, "mean_difference": -6.5, "mean_absolute_difference_as_percent_of_the_mean_size": 0.3, "mean_absolute_difference_in_changes_between_members_as_percent_of_their_mean_size": 35.0}, "PBEsol against r²SCAN": {"on_each_member's_sign": {"agree": 2, "disagree": 0}, "on_each_pair's_order": {"agree": 1, "disagree": 0}, "mean_difference": -176.0, "mean_absolute_difference_as_percent_of_the_mean_size": 9.0, "mean_absolute_difference_in_changes_between_members_as_percent_of_their_mean_size": 5.0}, "RPBE against r²SCAN": {"on_each_member's_sign": {"agree": 2, "disagree": 0}, "on_each_pair's_order": {"agree": 1, "disagree": 0}, "mean_difference": -116.0, "mean_absolute_difference_as_percent_of_the_mean_size": 5.9, "mean_absolute_difference_in_changes_between_members_as_percent_of_their_mean_size": 65.0}}}]}